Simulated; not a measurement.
{"formula": "FrAlO2", "space_group": "Fd-3m", "property": "band gap", "method": {"name": "HSE06, without phonons or spin–orbit coupling, but for the values that name the coupling", "program": "dft", "known_error": "In our tests on crystals other than halides to which it gave 4 to 6 eV, HSE06 missed 14 measured band gaps by 0.4 eV on average, nearly always too narrow, and 28 edges of absorption by as much, either way."}, "notes": ["The change that spin–orbit coupling makes to the gap is from HSE06 made self-consistent with it.", "The remaining notes are on the crystal's structure and ground state.", "Nearly all the compounds of Fr from which the hull is built are copies of like elements' compounds, so a missing competing phase is likelier than usual."], "values": {"band_gap_eV": 5.62, "gap_type": "indirect, but nearly direct", "valence_top_at": "L", "conduction_bottom_at": "Γ", "least_direct_gap_eV": 5.64, "least_direct_gap_at": "Γ", "band_gap_with_spin_orbit_eV": 5.64, "gap_type_with_spin_orbit": "direct, or nearly so", "least_direct_gap_with_spin_orbit_eV": 5.64}, "structure": {"origin_choice": 2, "cell": {"a": 8.198}, "sites": [["Fr", "8a", 0.125, 0.125, 0.125], ["Al", "8b", 0.375, 0.375, 0.375], ["O", "16d", 0.5, 0.5, 0.5]], "relaxed_in": "r²SCAN", "starting_structure": "a guess, made by putting other elements into another crystal's structure, with its cell estimated from like compounds, by learned potentials and a fit to DFT's volumes"}, "ground_state": {"method": "r²SCAN", "program": "dft", "energy_above_hull_meV_per_atom": 0, "band_gap_eV": 4.88, "band_gap_with_spin_orbit_eV": 4.91, "magnetic_order": "none"}, "run_times": {"this_property": ["HSE06 single point (8 atoms, 4×4×4 k-mesh): 11 s on 16 vCPUs (Intel Xeon).", "HSE06 single point with band energies (8 atoms, 3×3×3 k-mesh, bands at 1 k-point): 3 s on 16 vCPUs (AMD EPYC).", "HSE06+SOC single point with band energies (8 atoms, 3×3×3 k-mesh, bands at 1 k-point): 3.0 min on 32 vCPUs (Intel Xeon).", "Together these used 98 vCPU-minutes."]}}